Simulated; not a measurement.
{"formula": "K7ZrP4", "space_group": "Pmn2_1", "property": "orbital make-up of the electronic states", "method": {"name": "r²SCAN+rVV10, with Löwdin's projections of the states", "program": "our DFT code", "known_error": "In our tests on 61 crystals, our DFT code and VASP agreed within 0.05 eV on a centre and 1 point on a share nine times in ten, but another choice of orbitals often changes a share by 10 to 60% of itself, and typically moves a centre by 0.1 eV, or by 0.3 for an early metal's d and 0.7 for a metal's p."}, "notes": ["Our DFT code projects the states on free atoms' orbitals, made orthogonal by Löwdin's method, and our own script averages over energy, so counts and shares are approximate.", "A shell's centre is the mean energy of the middle 80% of its filled states, over all its element's atoms, and its marks are the means around their 10% and 90% points. Its count includes its share of the bonds, so a formally empty shell has one too.", "Energies are from the Fermi level, and states are counted down to −17 eV. A shell may have gaps between its marks, so its centre is a mean and needn't be a level. Weight in a distant band can pull a mark far out, and the centre too.", "Densities of states are of both spins, and are converged to about 5%, except beside narrow peaks and in dips. Those at the Fermi level are averaged over about 0.1 eV, so beside a steep edge they take in its tail.", "The empty d shell of K isn't projected on, though those of Ca, Sr and Ba are. So the other atoms' figures take in part of that weight, and can read up to about a fifth higher than they would beside one of those three.", "The rest of the states lies in shells that aren't named, such as most elements' outer s, or in no orbital, as between the atoms. Most metals' empty p shells aren't projected on, so their neighbours' counts and shares take in part of that weight."], "caution": "The crystal's structure or ground state is in some doubt; see the notes after the results.", "structure": {"cell": {"a": 9.97, "b": 9.107, "c": 8.129}, "sites": [["K", "2a", 0, 0.0429, 0], ["K", "2a", 0, 0.3454, 0.2037], ["K", "2a", 0, 0.9186, 0.4638], ["K", "4b", 0.2077, 0.541, 0.4854], ["K", "4b", 0.2145, 0.1669, 0.6579], ["Zr", "2a", 0, 0.68, 0.8606], ["P", "2a", 0, 0.4088, 0.7812], ["P", "2a", 0, 0.6865, 0.1704], ["P", "4b", 0.2117, 0.8167, 0.7642]], "relaxed_in": "r²SCAN+rVV10", "starting_structure": "a guess, made by putting other elements into another crystal's structure, and relaxing or resizing it with learned potentials"}, "values": {"filled_shells": {"K 3p": {"electrons_per_atom": 6.0, "centre_eV": -14.41, "lower_mark_eV": -14.9, "upper_mark_eV": -14.1}, "Zr 4d": {"electrons_per_atom": 2.9, "centre_eV": null, "lower_mark_eV": null, "upper_mark_eV": -0.9}, "P 3p": {"electrons_per_atom": 4.4, "centre_eV": -0.93, "lower_mark_eV": -1.7, "upper_mark_eV": -0.2}}, "states_at_the_fermi_level_per_eV_per_atom": 0.79, "mean_states_per_eV_per_atom_in_ranges_from_the_fermi_level": {"−1.5 to 0 eV": 1.04, "−0.3 to 0 eV": 0.82, "0 to 0.3 eV": 0.28, "0 to 1.5 eV": 0.056}, "shares_at_the_fermi_level_percent": {"P 3p": 92, "the rest": 7}, "states_at_the_fermi_level_per_eV_per_atom_of_its_element": {"Zr 4d": 0.045, "P 3p": 2.19}}, "ground_state": {"method": "r²SCAN+rVV10", "program": "our DFT code", "energy_above_hull_meV_per_atom": 2, "magnetic_order": "ferromagnetic", "kind_of_order_is_decided_in_this_method": false}, "notes_on_the_results": {"notes": ["Part of Zr 4d lies far down, among the s bands, which pull its lower mark down to −5.8 eV, and can pull its centre too, which comes out at −1.40 eV, so neither is given as a value.", "Within 1.5 eV of the Fermi level the density of states, per eV and atom and averaged over about 0.1 eV, is highest (1.74) at −0.90 eV. It stays above half of that from −1.63 to −0.68 eV, which reaches beyond those 1.5 eV. Within 1.5 eV of the Fermi level it is lowest (0.000) at +1.05 eV.", "The remaining notes are on the crystal's structure and ground state.", "The magnetic order is undecided, since a rougher run with opposed spins, which are slight within the atomic spheres, ended near or below parallel spins and wasn't followed up. DFT often gives a metal weak moments that the real one lacks, so this one's may not be real.", "The ground state's Fermi level lies about 0.1 eV below a gap of about 1.9 eV, with 2 holes between them for every 24 atoms."]}, "run_times": {"this_property": ["Our DFT code, r²SCAN+rVV10 single point with density of states (24 atoms, 80 k-points, 448-point k-mesh for the density of states, spin-polarised): 12 min on 16 vCPUs (Intel Xeon)."]}}